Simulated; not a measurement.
{"title": "Diffusion of Mg through C49 TiSi₂, as an interstitial", "series": ["Guests in C49 TiSi₂, between the sites", "Mg in silicides, between the sites"], "method": "Plane-wave PAW DFT in our DFT code, in a neutral periodic cell of the ideal crystal, of fixed size, at 0 K, with no zero-point energy or spin–orbit coupling. The learned potential PET-OMat-S 1.0 proposed starting structures, and gives none of the values. r²SCAN relaxed them with quicker settings: a 2×2×2 k-mesh, a smearing of 0.2 eV, coarser grids, larger cores for a host's late metals, and plane waves that fade out around 390 eV. r²SCAN's energies are single points at those structures, on a 5×5×5 mesh (interpolated from a coarser one) with that cutoff at 390 eV and a search for lower electronic and magnetic states, and are extrapolated from a smearing of 0.1 eV to none. PBEsol, RPBE and optB86b-vdW gave single points on the coarse mesh, with spin only where r²SCAN has moments and with those structures stretched to each one's own lattice, and take r²SCAN's correction for the mesh.", "search": "The potential found 21 forms and tried 124 paths between them. r²SCAN then made 25 relaxations, screened the saddles that could matter by single points, and made 21 climbing-image elastic bands, from bent starts. No saddle's vibrations were calculated. The search lets the guest push out a host atom that stays near, but adds no other defect to the ideal crystal. This is diffusion through the perfect lattice, while in a real film grain boundaries are often much faster.", "definitions": "The migration barrier is the highest saddle of the lowest path found on which the guest can travel without end, over the defect's lowest form. The highest saddle over the guest's own element is the solution energy plus the barrier. The guest comes from hexagonal close-packed Mg. A relaxation volume is by how much the defect would swell the crystal at a fixed shape (which the bulk modulus also assumes), and directions are on the conventional cell's three axes.", "known_errors": "Interstitials' barriers in compounds haven't been checked against measurements. In tests, a final mesh 1.6 times as dense moved 9 barriers by 0.01 eV on average (0.4% of their size, and 0.03 eV at most), and 21 vacancies' formation energies by 0.03 eV on average (1.4% of their size, and 0.13 eV at most). Cells of twice the size moved 14 barriers by 0.09 eV on average (3.0% of their size, and 0.39 eV at most), and 12 vacancies' formation energies by 0.07 eV on average (2.3% of their size, and 0.29 eV at most). VASP in our DFT code's place moved 7 barriers by 0.01 eV on average (0.3% of their size, and 0.02 eV at most), and 4 vacancies' formation energies by 0.01 eV on average (0.3% of their size, and 0.02 eV at most). The search can miss a lower path or form. Of 53 routes that a test searched again, twice as hard and with other potentials, 4 ended with a saddle or a resting form over 0.1 eV lower, and 2 with one that much higher, by up to 23% of the barrier. ", "host": {"name": "C49 TiSi₂", "structure": "ZrSi₂ type (C49)", "space_group": "Cmcm (63)", "r²SCAN lattice constants, Å": [3.527, 13.514, 3.565], "r²SCAN bulk modulus, GPa": 139, "supercell": "120 sites, at least 13.2 Å from their images", "formation energy, eV per atom": {"r²SCAN": -0.55, "PBEsol": -0.67, "RPBE": -0.52, "optB86b-vdW": -0.57}, "r²SCAN mean Bader charges, e": {"Ti": 1.25, "Si": -0.62}, "r²SCAN chemical potentials, in eV from the pure elements'": {"Ti-rich (where Si vacancies cost nothing)": {"Ti": -0.25, "Si": -0.71}, "Si-rich": {"Ti": -1.66, "Si": 0.0}}}, "values": {"migration barrier, eV": {"r²SCAN": 1.32, "PBEsol": 1.28, "RPBE": 1.17, "optB86b-vdW": 1.21}, "solution energy, eV": {"r²SCAN": 4.82, "PBEsol": 4.99, "RPBE": 4.63, "optB86b-vdW": 4.77}, "highest saddle over the guest's own element, eV": {"r²SCAN": 6.15, "PBEsol": 6.27, "RPBE": 5.8, "optB86b-vdW": 5.98}, "directions": "That barrier is for travel along [1 0 0] or any equivalent.", "migration barrier within the (0 1 0) plane or any equivalent, eV": {"r²SCAN": 1.41, "PBEsol": 1.4, "RPBE": 1.25, "optB86b-vdW": 1.27}, "migration barrier in all three dimensions, eV": {"r²SCAN": 1.86, "PBEsol": 1.87, "RPBE": 1.72, "optB86b-vdW": 1.77}, "agreement": "r²SCAN, PBEsol, RPBE and optB86b-vdW put the migration barrier from 1.17 to 1.32 eV, a spread of 11% of r²SCAN's value."}, "rates": {"about": "Each is log₁₀ of a rate in s⁻¹, as ν exp(−E/kT) with that functional's energy. ν is 5.5 THz, the frequency in a sine-shaped well of the limiting hop's r²SCAN height, length and mass. That leaves out the entropy and the number of equivalent hops, which can add two or more decades, and an error of 0.1 eV is 0.75 decades at 400 °C.", "one interstitial's passages over the highest saddle": {"100 °C": {"r²SCAN": -5.1, "PBEsol": -4.5, "RPBE": -3.1, "optB86b-vdW": -3.7}, "400 °C": {"r²SCAN": 2.8, "PBEsol": 3.2, "RPBE": 4.0, "optB86b-vdW": 3.6}, "800 °C": {"r²SCAN": 6.5, "PBEsol": 6.7, "RPBE": 7.2, "optB86b-vdW": 7.0}}}, "the lowest form, in r²SCAN": {"form": "The guest is on a site of Si, 0.58 Å from its centre. An atom of Si (4.3 Å from the guest) lies off the sites, 2.21 Å from an atom of Si.", "guest's nearest atoms' distances, Å": {"Si": [2.42, 2.6, 2.69, 2.69, 2.69, 2.79], "Ti": [2.59, 2.59, 2.7, 2.7]}, "guest's moment, μB": 0.0, "relaxation volume, Å³": 25.5, "atoms around the guest (x y z from it, Å)": "Si 0.00 -1.65 1.77; Ti -1.84 0.04 -1.83; Ti 1.84 0.04 -1.83; Si 0.00 -2.01 -1.65; Si 0.00 2.03 -1.75; Si 1.78 2.02 0.07; Si -1.78 2.02 0.07; Ti -1.84 0.08 1.97; Ti 1.84 0.08 1.97; Si 0.00 2.05 1.88; Ti 1.74 -2.80 0.12; Ti -1.74 -2.80 0.12"}, "the highest saddle, in r²SCAN": {"on a hop in which": "an atom of Si moves 1.84 Å and an atom of Si moves 1.82 Å", "guest's nearest atoms' distances, Å": {"Si": [2.32, 2.42, 2.49, 2.74, 2.97, 3.0], "Ti": [2.56, 2.78, 2.86, 2.9]}, "guest's moment, μB": 0.0, "relaxation volume, Å³": 29.0, "atoms around the guest (x y z from it, Å)": "Si -2.11 0.62 -0.74; Si 1.59 0.09 1.83; Si 1.58 0.06 -1.93; Ti 1.60 -1.99 -0.09; Si -2.08 0.10 1.77; Ti -0.32 2.14 1.75; Ti -2.15 -1.89 -0.06; Ti -0.31 2.13 -1.94; Si -0.28 -2.44 1.67; Si 1.44 2.63 -0.09; Si -0.31 -2.38 -1.85; Si 3.24 0.11 -0.08; Si -0.29 0.10 3.47"}, "path": {"about": "Energies here are r²SCAN's with the quicker settings, over form A, which is the lowest with the final ones. These hops can be repeated without end, and each round advances the guest by 3.53 Å along [1 0 0] on average.", "forms": {"A": {"energy, eV": 0.0, "form": "The guest is on a site of Si, 0.58 Å from its centre. An atom of Si (4.3 Å from the guest) lies off the sites, 2.21 Å from an atom of Si."}, "B": {"energy, eV": 0.16, "form": "The guest is on a site of Si, 0.33 Å from its centre. An atom of Si (2.3 Å from the guest) lies off the sites, 2.19 Å from an atom of Si."}, "C": {"energy, eV": 0.62, "form": "The guest lies off the sites, 1.69 Å from the nearest."}, "D": {"energy, eV": 0.34, "form": "The guest is on a site of Si, 0.08 Å from its centre. An atom of Si (4.1 Å from the guest) lies off the sites, 2.21 Å from an atom of Si."}}, "hops": [{"from": "B", "to": "C", "in which": "the guest moves 1.84 Å and an atom of Si moves 1.83 Å", "top, eV": 1.3}, {"from": "C", "to": "B", "in which": "the guest moves 1.84 Å and an atom of Si moves 1.83 Å", "top, eV": 1.3}, {"from": "B", "to": "D", "in which": "an atom of Si moves 1.84 Å and an atom of Si moves 1.82 Å", "top, eV": 1.32}, {"from": "D", "to": "D", "in which": "an atom of Si moves 1.74 Å and an atom of Si moves 1.74 Å", "top, eV": 1.13}, {"from": "D", "to": "B", "in which": "an atom of Si moves 1.84 Å and an atom of Si moves 1.82 Å", "top, eV": 1.32}]}, "run_times": ["r²SCAN relaxation of the perfect supercell, in our DFT code (120 atoms): 64 s on 16 vCPUs (AMD EPYC).", "r²SCAN single points at the full cutoff, on the fine mesh with a search for lower electronic states, and on the coarse mesh, in our DFT code, 10 runs (120 to 121 atoms): 25 to 37 s each on one H100.", "single points in PBEsol, RPBE, optB86b-vdW, in our DFT code, 2 runs (120 to 121 atoms): 12 to 44 s each on one H100.", "relaxations of a reference crystal or molecule in each functional, in our DFT code, 8 runs (2 to 8 atoms): 5 to 69 s each on 8 vCPUs (AMD EPYC).", "a search for forms and paths with the learned potential PET-OMat-S 1.0, which only proposes structures (121 atoms): 929 s on 8 vCPUs (AMD EPYC).", "a stretch of the search for the lowest path, which is many r²SCAN relaxations and elastic bands, in our DFT code (121 atoms): 396 s on one H100."]}